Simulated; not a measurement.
{"series": "Adsorption of NHx on bare β-Si₃N₄(0001)", "what_changes": "the number of H", "about": "These values are gathered from the members' own records, and the series may have further members that aren't given here. A pair of members is compared in the methods that have both. The methods disagree on it if two put it in opposite orders, each by more than any stated margin, and it's otherwise too close to tell if one is within that margin. Signs are counted likewise. A percentage is null where the mean size is within the margin. Agreement between methods doesn't show that they're right.", "quantities": [{"quantity": "adsorption energy, in eV", "methods_and_checks": ["Plane-wave PAW DFT, with one adsorbate in a periodic slab's cell. A learned potential proposed the poses, r²SCAN+rVV10 relaxed the best, and the other functionals took its lowest structure, which they relaxed again on metals and left as it was elsewhere, so another form may be lower in them. Each value is for the lowest structure found in which the adsorbate stays whole, counted from the clean slab and the free adsorbate, and is negative for binding. A member that reacted in every start, or in effect in its lowest structure, is missing. Reactions weren't searched for and no barrier was calculated, so a member with no remark on a lower product may be only metastable too. Members can also differ in their cell, as each one's coverage shows, and unlike surfaces in their slab's thickness and in how fully they're ended."], "members": [{"member": "N", "note": "0.7 per nm²; N bonded to the surface's N at 1.27 Å; counted from a metastable form of the clean slab; its class is unchecked against measurements", "r²SCAN+rVV10": -3.55, "rev-vdW-DF2": -4.08, "RPBE-D3": -3.81, "HSE06-D3": -3.52, "ωB97M-V": -3.21}, {"member": "NH2", "note": "0.7 per nm²; N bonded to the surface's Si at 1.69 Å, hydrogen-bonded; counted from a metastable form of the clean slab; its class is unchecked against measurements", "r²SCAN+rVV10": -3.44, "rev-vdW-DF2": -3.41, "RPBE-D3": -3.2, "HSE06-D3": -3.39, "ωB97M-V": -3.32}, {"member": "NH3", "note": "0.7 per nm²; N bonded to the surface's Si at 1.84 Å, hydrogen-bonded; counted from a metastable form of the clean slab; its class is unchecked against measurements", "r²SCAN+rVV10": -2.92, "rev-vdW-DF2": -2.72, "RPBE-D3": -2.55, "HSE06-D3": -2.97, "ωB97M-V": -2.88}], "agreement": {"margin": 0.05, "all methods": {"on_each_member's_sign": {"agree": 3, "disagree": 0}, "on_each_pair's_order": {"agree": 2, "disagree": 1}}, "rev-vdW-DF2 against r²SCAN+rVV10": {"on_each_member's_sign": {"agree": 3, "disagree": 0}, "on_each_pair's_order": {"agree": 3, "disagree": 0}, "mean_difference": -0.1, "mean_absolute_difference_as_percent_of_the_mean_size": 7.7, "mean_absolute_difference_in_changes_between_members_as_percent_of_their_mean_size": 115.9}, "RPBE-D3 against r²SCAN+rVV10": {"on_each_member's_sign": {"agree": 3, "disagree": 0}, "on_each_pair's_order": {"agree": 3, "disagree": 0}, "mean_difference": 0.117, "mean_absolute_difference_as_percent_of_the_mean_size": 8.8, "mean_absolute_difference_in_changes_between_members_as_percent_of_their_mean_size": 100.0}, "HSE06-D3 against r²SCAN+rVV10": {"on_each_member's_sign": {"agree": 3, "disagree": 0}, "on_each_pair's_order": {"agree": 3, "disagree": 0}, "mean_difference": 0.01, "mean_absolute_difference_as_percent_of_the_mean_size": 1.3, "mean_absolute_difference_in_changes_between_members_as_percent_of_their_mean_size": 15.9}, "ωB97M-V against r²SCAN+rVV10": {"on_each_member's_sign": {"agree": 3, "disagree": 0}, "on_each_pair's_order": {"agree": 2, "disagree": 1}, "mean_difference": 0.167, "mean_absolute_difference_as_percent_of_the_mean_size": 5.0, "mean_absolute_difference_in_changes_between_members_as_percent_of_their_mean_size": 47.6}}}]}